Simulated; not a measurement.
{"film": "amorphous In–Ga oxide (In:Ga = 2:1)", "defect": "one added F", "series": "Added F atoms in amorphous In–Ga oxide (In:Ga = 2:1), from site to site", "method": "Plane-wave PAW DFT in our DFT code, at the one k-point (¼, ¼, ¼) and at the film's own fixed lattice. r²SCAN found the structures, with the middle of a smooth cutoff at 330 eV in the searches and then at 540 eV. HSE06, DD-PBE0 and HISS are single points at those structures, at 510 eV. DD-PBE0 has 1/ε∞ = 0.259 of exact exchange, by the film's calculated ε∞, and HISS is a double range-separated hybrid. An even number of electrons was relaxed without spin, and then tested for a lower magnetic state in r²SCAN, but not in the hybrids. \"HSE06, relaxed\" is no single point, but has each structure converged again in HSE06. At each charge DFT relaxed starting structures about the site. Where a first round of those gave a form of the wanted sort, with an even number of electrons, a learned potential proposed more. The lowest form of that sort was taken, which needn't be the lowest in the cell. Where hops were searched, it then settled, step by step, into any lower minimum that it reaches with its charge kept, either over less than 0.2 eV or, if that minimum is no hop away, by a way no higher than its lowest hop. The film wasn't annealed about it. Only the ion F⁻ was searched, between the film's atoms or in the place of an O that it pushes out. The first starts lay within about 3.5 Å of the chosen O, and were followed wherever they relaxed to. A hop moves the defect by over 1.5 Å, or changes which anions are bonded to each other. It keeps its charge all the way, and in r²SCAN has a barrier back of at least 0.15 eV. Ways on which the charge leaves for a band weren't aimed at, and don't count. A move of under 2.5 Å counts only if the ion both loses a metal and gains one. Changing places with an O was hardly searched. A hop may only cross the void that it's in, and leaving that can take several times as much, so the lowest doesn't show how mobile it is. A hop's barrier is r²SCAN's highest saddle over the start, with no zero-point energy or correction for images. Where it has several, those within 0.1 eV of that one were tested too, and some lower ones, as where its prefactor is large. Its rate adds the waiting time over any of them that lengthens the wait by a quarter or more in some method. An untested one may still be the slowest. A rate is along that one way, and counts no time in any minimum but the start. A hop's end may fall further. A single hop may be undone, so these aren't the activation energies of diffusion. Climbing-image nudged elastic bands (NEBs) ran towards the likeliest neighbouring minima. A saddle was sought at each hump, and any that converged was relaxed down both sides, until saddles, or NEBs with no hump, joined the two ends, or a few rounds had run. The lowest hops found are given, with each sort of end in turn. Rates are from harmonic transition-state theory with quantum modes and no thermal expansion, times Skodje and Truhlar's tunnelling factor for a parabolic barrier. A prefactor is one saddle's rate divided by exp(−barrier/kT), so it includes the zero-point energy, which the barrier leaves out. Every method's rate has r²SCAN's prefactor, in which any other mode within 15 cm⁻¹ of zero counts as 15. The modes are the whole cell's, at the lower cutoff. Structures and charges are r²SCAN's. A way that was still unjoined after a few rounds of NEBs was dropped, unless those put it under every joined hop, in which case more were run. In, Ga and Zn count as bonded to O, F or N within 2.65, 2.35 and 2.5 Å, and to Cl within 0.35 more. Two anions are bonded within 2.1 Å, or 2.3 with Cl. A metal's count of O leaves out an added O₂. Its bond to O is broken or made if it passes that length by 0.15 Å on both sides.", "film's_making": "The film is modelled by 8 cubic, periodic and stoichiometric cells of 180 atoms, with no surface and no hydrogen of their own. A learned potential cooled each from a melt, at 10 K/ps from 1,900 to 700 K, at no pressure. r²SCAN relaxed the cells to zero pressure, though a cube keeps a shear stress of about 1 GPa, and aged them: it put a vacancy (neutral, and +2) or a proton at each O, or a hydride beside each metal atom, relaxed, undid that and relaxed again, and kept any form that was over 0.04 eV lower with no O–O or metal–metal bond. A wider search can still find lower ones. A sputtered or ALD film isn't made so, and its structure may differ.", "known_errors": "At 14 sites of seven such defects in two compositions, r²SCAN's search was repeated with about twice the starts and paths. Two, of F and Cl in an O's place, found lower starts and hadn't ended. Of the others' 14 lowest barriers, eight stayed within 0.05 eV, and six fell, by 3 to 23%, so a lower hop is often missed. Converged again in cells four times as large, in r²SCAN at the lower cutoff, 13 barriers moved by 0.06 eV (root mean square; 4% of their mean), and one of them by about 20%. Another, which moves 26 atoms, didn't converge there. At the same structures, 94 r²SCAN barriers, none of them O₂'s, differed in VASP by 0.05 eV (root mean square; 4% of their mean), and the oxide ion's by 9%. Against the RPA at the same structures, 131 barriers of F, Cl, N₂ and the oxide ion differed by 8% in r²SCAN, 4% in HSE06, 5% in DD-PBE0 and 14% in HISS (root mean squares, over their mean of 1.3 eV). These defects' prefactors weren't tested, and nor was the harmonic approximation.", "lab_check": "We know of no measured barrier or rate that is surely this defect's, so these values are unchecked.", "cell": {"atoms": "In48 Ga24 O108", "side_Å": 13.28, "film's_density_g/cm³": 6.44}, "site": "cell 6, site 137, an O that was chosen at random, apart from its cell's others", "charges": [{"charge": "−1", "start": {"it_is": "a fluoride ion", "its_anions": [{"atom": "F", "its_metals_(and_how_many_O_each_has)": "Ga at 1.87 Å (3 O), In at 2.24 Å (5 O)", "Bader_charge_e": -0.8}]}, "search": "21 relaxations at neighbouring places, 28 NEBs and 23 saddles, some of which may be the same", "hops": [{"hop": "F moves to another place", "its_move_Å": 2.62, "its_metals": {"kept": "none", "lost": "InGa", "gained": "In2"}, "saddles_on_the_way": 1, "film's_change": {"furthest_move": "F by 2.62 Å", "move_over_0.5_Å": "1 F and 1 O", "bonds_broken": "1 Ga–O", "bonds_made": "1 Ga–O"}, "saddle": {"its_unstable_mode_moves_most": "F", "its_anions": [{"atom": "F", "its_metals_(and_how_many_O_each_has)": "In at 2.35 Å (5 O), In at 2.39 Å (6 O)", "Bader_charge_e": -0.82}], "atoms_within_3.5_Å_of_the_moving_F_xyz": "F 0.00 0.00 0.00; In 0.54 -2.12 0.87; In -1.18 -1.15 -1.73; O 0.82 -1.95 -1.30; Ga -2.20 -0.39 1.27; O -1.56 -2.02 0.61; O -0.78 0.85 -2.36; In 2.13 -0.40 -1.57; O -1.00 0.27 2.49; O 2.25 -0.94 1.56; O 0.96 2.32 1.48; O -2.92 -0.06 -0.50; O 1.85 1.54 -1.93; Ga 0.33 2.59 -1.80; In 2.59 1.09 1.72", "imaginary_wavenumber_cm⁻¹": 71}, "end": {"it_is": "a fluoride ion", "its_anions": [{"atom": "F", "its_metals_(and_how_many_O_each_has)": "In at 2.14 Å (4 O), In at 2.27 Å (5 O)", "Bader_charge_e": -0.8}]}, "end_over_the_start_eV": {"r²SCAN": 0.17, "HSE06": 0.15, "DD-PBE0": 0.15, "HISS": 0.14, "HSE06, relaxed": 0.15}, "barrier_eV": {"r²SCAN": 0.37, "HSE06": 0.4, "DD-PBE0": 0.4, "HISS": 0.46, "HSE06, relaxed": 0.4}, "barrier's_range_across_methods": {"eV": 0.09, "percent_of_their_mean": 22}, "zero-point_change_eV": 0.0, "rates": {"100 °C": {"prefactor_THz": 0.66, "log10_of_the_rate_per_second": {"r²SCAN": 6.8, "HSE06": 6.4, "DD-PBE0": 6.4, "HISS": 5.6, "HSE06, relaxed": 6.4}, "range_in_decades": 1.2}, "250 °C": {"prefactor_THz": 0.64, "log10_of_the_rate_per_second": {"r²SCAN": 8.2, "HSE06": 7.9, "DD-PBE0": 7.9, "HISS": 7.4, "HSE06, relaxed": 8.0}, "range_in_decades": 0.9}, "400 °C": {"prefactor_THz": 0.63, "log10_of_the_rate_per_second": {"r²SCAN": 9.0, "HSE06": 8.8, "DD-PBE0": 8.8, "HISS": 8.4, "HSE06, relaxed": 8.8}, "range_in_decades": 0.7}}}, {"hop": "F moves to another place", "its_move_Å": 2.16, "its_metals": {"kept": "In", "lost": "Ga", "gained": "In"}, "saddles_on_the_way": 1, "film's_change": {"furthest_move": "F by 2.16 Å", "move_over_0.5_Å": "1 F, 7 O and 2 In", "bonds_broken": "4 In–O and 3 Ga–O", "bonds_made": "4 In–O and 1 Ga–O"}, "saddle": {"its_unstable_mode_moves_most": "F", "its_anions": [{"atom": "F", "its_metals_(and_how_many_O_each_has)": "In at 2.17 Å (4 O), In at 2.27 Å (4 O)", "Bader_charge_e": -0.8}], "atoms_within_3.5_Å_of_the_moving_F_xyz": "F 0.00 0.00 0.00; In -1.81 1.14 -0.37; In -0.17 -1.83 -1.32; O -2.44 -0.56 0.58; O 0.92 -0.43 -2.40; Ga 1.29 2.26 -0.78; O -0.44 2.75 -0.35; Ga -1.54 -1.04 2.16; O 2.65 1.07 -0.56; O 1.68 -2.38 -0.29; O -0.75 -2.53 1.35; In 2.87 -0.84 -1.06; O -0.18 -0.39 3.22; O -1.77 1.12 -2.48; Ga -0.10 0.86 -3.25; O 1.78 1.79 2.30; In 1.27 -2.71 1.81", "imaginary_wavenumber_cm⁻¹": 42}, "end": {"it_is": "a fluoride ion", "its_anions": [{"atom": "F", "its_metals_(and_how_many_O_each_has)": "In at 2.16 Å (4 O), In at 2.32 Å (5 O)", "Bader_charge_e": -0.81}]}, "end_over_the_start_eV": {"r²SCAN": 0.27, "HSE06": 0.32, "DD-PBE0": 0.31, "HISS": 0.27, "HSE06, relaxed": 0.31}, "barrier_eV": {"r²SCAN": 0.93, "HSE06": 0.94, "DD-PBE0": 0.94, "HISS": 0.9, "HSE06, relaxed": 0.93}, "barrier's_range_across_methods": {"eV": 0.04, "percent_of_their_mean": 5}, "zero-point_change_eV": 0.02, "rates": {"100 °C": {"prefactor_THz": 2.0, "log10_of_the_rate_per_second": {"r²SCAN": -0.2, "HSE06": -0.5, "DD-PBE0": -0.4, "HISS": 0.1, "HSE06, relaxed": -0.3}, "range_in_decades": 0.6}, "250 °C": {"prefactor_THz": 2.3, "log10_of_the_rate_per_second": {"r²SCAN": 3.4, "HSE06": 3.3, "DD-PBE0": 3.3, "HISS": 3.7, "HSE06, relaxed": 3.4}, "range_in_decades": 0.4}, "400 °C": {"prefactor_THz": 2.4, "log10_of_the_rate_per_second": {"r²SCAN": 5.4, "HSE06": 5.3, "DD-PBE0": 5.4, "HISS": 5.7, "HSE06, relaxed": 5.4}, "range_in_decades": 0.3}}}], "barriers_of_the_other_hops_that_were_found,_in_r²SCAN_at_the_lower_cutoff_eV": [1.84, 2.45]}], "note_on_the_runs": "A run of rough relaxations has up to four, with the time of all and the steps of the longest.", "run_times": ["rough r²SCAN relaxations of a search, in our DFT code, 6 runs (181 atoms): 151 to 715 s each on 4 vCPUs (AMD EPYC, Intel Xeon).", "rough r²SCAN bands, with their saddles and descents, in our DFT code, 28 runs (181 atoms): 372 to 7,933 s each on 4 vCPUs (AMD EPYC, AMD EPYC 9755, Intel Xeon).", "r²SCAN saddle search and single point, in our DFT code, 2 runs (181 atoms): 312 to 346 s each on 8 vCPUs (AMD EPYC 9755).", "single points in HSE06, DD-PBE0, HISS, with the search for lower states, in our DFT code, 4 runs (181 atoms): 40 to 41 s each on one H100.", "HSE06 saddle search and single point, in our DFT code, 2 runs (181 atoms): 30 to 35 s each on one H100.", "r²SCAN relaxation and single point, in our DFT code, 2 runs (181 atoms): 298 to 344 s each on 8 vCPUs (AMD EPYC 9755, Intel Xeon 6975P-C).", "HSE06 relaxation and single point, in our DFT code, 2 runs (181 atoms): 22 to 23 s each on one H100.", "the whole cell's rough r²SCAN force constants, by finite differences, in our DFT code, 3 runs (181 atoms): 230 to 234 s each on one H100."]}